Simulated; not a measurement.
{"property": "nucleation of a metal on a surface: a small cluster, flat against heaped", "metal": "Cu", "atoms": 5, "substrate": "bare wurtzite ZnO(10-10)", "series": ["Cu clusters on bare wurtzite ZnO(10-10), by the number of atoms", "Clusters of 5 atoms on bare wurtzite ZnO(10-10), by the metal", "Clusters of 5 Cu atoms, by the substrate"], "slab": "The slab was cut from the bulk crystal, with 4 bilayers, of which the lowest 2 are held. Its back is bare and relaxed. Its cell has 128 atoms.", "method": "Plane-wave PAW DFT, with a dipole correction, a 2×2 k-mesh shifted off Γ and 0.03 eV of Gaussian smearing, from which the energies are extrapolated to none. r²SCAN+rVV10 (cutoff 570 eV) chose the structures. PBEsol (510 eV) and rev-vdW-DF2 (510 eV) relaxed those again wherever they give a value, with no wider search. All are on r²SCAN+rVV10's lattice. In the DFT code each final energy had a search for lower electronic states with collinear spins, which doesn't try every magnetic order. There is no spin–orbit, zero-point or thermal term, and no vibrations were calculated. The free atom is in each method's lowest state, which needn't be the real atom's.", "search": "The learned potentials PET-MAD-S v1.6.0 and PET-OMat-S v1.0.0 (with D3) and a third one relaxed 470 random, grown and altered starts, and any that split or came within 4.3 Å of its periodic image was dropped. r²SCAN+rVV10 at 450 eV on a 1×1 k-mesh shifted off Γ began to relax 22 of their low structures, and went on with 7, of which 4 had the full settings. A potential also chose some of the relaxations' steps, but every structure here ends on DFT's own forces (at most 0.06 eV/Å, or 0.08 in the other relaxed methods).", "definitions": "A cluster is heaped if an atom sits on top of others, or stands over 1.2 Å above one and clearly further from the slab, so an upright one counts. Any other is called flat, and can be tilted, puckered or even three-dimensional. Either may be a saddle. One under which a bond of the slab has parted counts apart, as reacted. Reactions, alloying and defects weren't searched for. But for their difference, the energies are of the lower of flat and heaped, and a positive binding is a gain.", "known_errors": "This method missed our own marks against measurements. In r²SCAN+rVV10, dimers' binding on metals had a median error of 47% (0.09 eV; always guessing the measured median gives 34%), too strong in 6 of 14, with the right sign in 10 of 11 changes over 0.1 eV. Lone atoms' binding, nearly all on metals, had a median error of 26% (0.53 eV; always guessing the measured median gives 15%), too strong in 21 of 26, with the right sign in 48 of 62 changes over 0.1 eV. Whether the flat cluster of six is the lower gave the observed wetting in 50 of 59 pairs, and wrongly said 'wets' in 9 and 'does not wet' in 0, while guessing that metals alone are wetted gets 50. No nitride, silica or passivated face was among these. A search of twice the effort from another seed, on 25 random pairs of this sort, ended over 0.1 eV lower for 8 of 129 structures and as much higher for 1 (by at most 1.2 eV, or 11% of that one's binding against free atoms). It found 6 forms that the first hadn't, and missed 3. With a denser mesh (and a metal one layer thicker) or a wider sheet, the binding per atom of 12 clusters of four against free atoms moved by at most 0.09 eV (2%). Heaped less flat moved by at most 0.11 eV (10% of its mean size), but for one case whose new search missed the lowest heap, by 2.0 eV.", "energies_eV": {"heaped less flat, for the whole cluster (positive if flat is lower)": {"r²SCAN+rVV10": 0.42, "PBEsol": 0.29, "rev-vdW-DF2": 0.35}, "binding per atom, against lone adatoms": {"r²SCAN+rVV10": 0.88, "PBEsol": 0.99, "rev-vdW-DF2": 0.82}, "binding of the last atom, against a lone adatom": {"r²SCAN+rVV10": 1.16, "PBEsol": 1.3, "rev-vdW-DF2": 1.05}, "energy per atom over the bulk metal": {"r²SCAN+rVV10": 1.16, "PBEsol": 1.16, "rev-vdW-DF2": 0.99}, "binding per atom, against free atoms": {"r²SCAN+rVV10": 2.98, "PBEsol": 2.91, "rev-vdW-DF2": 2.61}, "binding against two clusters, of 3 and 2 atoms": {"r²SCAN+rVV10": 1.11, "PBEsol": 1.19, "rev-vdW-DF2": 0.94}}, "agreement_on_the_sign": {"heaped less flat, for the whole cluster (positive if flat is lower)": "all 3 methods agree", "binding per atom, against lone adatoms": "all 3 methods agree"}, "structures_in_r²SCAN+rVV10": {"surface_cell_ang": [[12.9, 0.0], [0.0, 10.39]], "flat": {"shape": "planar", "raised_atoms": 0, "distances_between_neighbours_ang": [2.33, 2.33, 2.33, 2.33, 2.54, 2.61, 2.61], "each_atom's_nearest_in_the_slab_ang": ["O 1.93", "Zn 2.54, Zn 2.70", "O 1.91", "Zn 2.54, Zn 2.69", "O 1.93"], "heights_over_the_clean_slab's_highest_atom_but_H_ang": [1.39, 2.08, 1.38, 2.08, 1.39], "largest_move_of_a_slab_atom_but_H_ang": 0.51, "bader_charge_e": 0.66, "atoms'_Hirshfeld_moments_muB": [-0.1, -0.1, 0.0, -0.1, -0.1], "moment_of_the_cell_muB": -1.0, "highest_filled_and_lowest_empty_level_on_the_mesh_from_the_vacuum_eV": [-4.19, -3.88], "binding_within_the_cluster_lifted_off_and_frozen_eV": 8.85, "binding_of_that_frozen_cluster_to_the_slab_eV": 6.06, "distance_to_its_periodic_image_ang": 7.7, "atoms_from_its_middle_ang": ["Cu 2.61 -0.70 -0.28", "Cu 1.27 1.08 0.42", "Cu 0.00 -0.75 -0.28", "Cu -1.27 1.08 0.42", "Cu -2.61 -0.70 -0.28"], "nearest_slab_atoms_ang": ["O 0.00 -2.02 -1.71", "O -3.19 -1.98 -1.59", "O 3.20 -1.98 -1.59", "Zn -3.12 1.33 -1.52", "Zn 3.12 1.33 -1.52", "Zn 0.00 1.36 -1.77", "Zn -1.62 -1.28 -2.63", "Zn 1.62 -1.28 -2.63", "O 1.60 0.66 -2.71", "O -1.59 0.66 -2.71", "Zn -4.86 -1.29 -2.46", "Zn 4.86 -1.29 -2.46", "O 0.00 3.25 -1.69"]}, "heaped": {"shape": "three-dimensional", "raised_atoms": 1, "distances_between_neighbours_ang": [2.31, 2.31, 2.33, 2.33, 2.46, 2.46, 2.82, 2.96], "each_atom's_nearest_in_the_slab_ang": ["O 2.00", "O 2.00", "Zn 3.76", "O 1.95", "O 1.95"], "heights_over_the_clean_slab's_highest_atom_but_H_ang": [1.76, 1.76, 2.94, 1.46, 1.46], "largest_move_of_a_slab_atom_but_H_ang": 0.23, "bader_charge_e": 0.82, "atoms'_Hirshfeld_moments_muB": [0.0, 0.0, 0.0, 0.0, 0.0], "moment_of_the_cell_muB": 0.0, "work_function_eV": 3.99, "binding_within_the_cluster_lifted_off_and_frozen_eV": 8.63, "binding_of_that_frozen_cluster_to_the_slab_eV": 5.85, "distance_to_its_periodic_image_ang": 8.0, "atoms_from_its_middle_ang": ["Cu -1.41 1.25 -0.11", "Cu 1.41 1.25 -0.11", "Cu 0.00 -0.14 1.06", "Cu -1.48 -1.18 -0.42", "Cu 1.48 -1.18 -0.42"], "nearest_slab_atoms_ang": ["O 1.61 -2.61 -1.75", "O -1.61 -2.61 -1.75", "O 1.59 2.39 -1.75", "O -1.60 2.39 -1.75", "Zn 1.64 0.47 -2.27", "Zn -1.64 0.47 -2.27", "Zn 0.00 -2.07 -2.79", "Zn -3.30 -2.10 -2.73", "Zn 3.30 -2.10 -2.73", "O 0.00 -0.14 -3.07", "O 3.30 -0.16 -2.96", "O -3.30 -0.16 -2.96"]}}, "lone_adatom": {"binding_against_the_free_atom_eV": {"r²SCAN+rVV10": 2.1, "PBEsol": 1.92, "rev-vdW-DF2": 1.79}, "in_r²SCAN+rVV10": {"each_atom's_nearest_in_the_slab_ang": ["O 1.87"], "heights_over_the_clean_slab's_highest_atom_but_H_ang": [1.38], "largest_move_of_a_slab_atom_but_H_ang": 0.44, "bader_charge_e": 0.24, "atoms'_Hirshfeld_moments_muB": [0.6], "moment_of_the_cell_muB": 1.0, "highest_filled_and_lowest_empty_level_on_the_mesh_from_the_vacuum_eV": [-5.1, -4.19]}}, "free_atom's_unpaired_electrons": {"r²SCAN+rVV10": 1.0, "PBEsol": 1.0, "rev-vdW-DF2": 1.0, "HSE06+D3(BJ)": 1.0}, "bulk_metal_cohesive_energy_eV": {"r²SCAN+rVV10": 4.14, "PBEsol": 4.08, "rev-vdW-DF2": 3.6}, "clean_slab_in_r²SCAN+rVV10": {"band_edges_from_the_vacuum_on_a_2x2_mesh_through_Gamma_eV": [-5.91, -4.65]}, "other_runs": "Those of the lone adatom, the clean slab and the other references are in this pair's record of two atoms, and each smaller cluster's in its own.", "run_times": ["relaxations with a learned potential, and not DFT, 5 runs (133 atoms): 1 to 22 s each on one shared H100.", "search for a cluster's structures on the learned potential PET-MAD-S v1.6.0 (133 atoms): 685 s on 8 vCPUs (AMD EPYC).", "search for a cluster's structures on the learned potential PET-OMat-S v1.0.0 (133 atoms): 571 s on 8 vCPUs (AMD EPYC).", "r²SCAN+rVV10 points of a first look at a cluster, in the DFT code, 13 runs (133 atoms): 131 to 331 s each on 8 vCPUs (AMD EPYC, Intel Xeon).", "r²SCAN+rVV10 points of a first look at a cluster (first steps chosen on PET-OMat-S v1.0.0, corrected to them), in the DFT code, 5 runs (133 atoms): 150 to 284 s each on 8 vCPUs (AMD EPYC, Intel Xeon).", "r²SCAN+rVV10 points of a first look at a cluster (first steps chosen on PET-MAD-S v1.6.0, corrected to them), in the DFT code, 4 runs (133 atoms): 168 to 276 s each on 8 vCPUs (AMD EPYC, Intel Xeon).", "r²SCAN+rVV10 points that relax a cluster (first steps chosen on PET-MAD-S v1.6.0, corrected to them), in the DFT code, 2 runs (133 atoms): 54 to 479 s each on 8 vCPUs (AMD EPYC, Intel Xeon).", "r²SCAN+rVV10 points that relax a cluster (first steps chosen on PET-OMat-S v1.0.0, corrected to them), in the DFT code, 2 runs (133 atoms): 46 to 155 s each on 8 vCPUs (AMD EPYC).", "r²SCAN+rVV10 points that relax a cluster, in the DFT code, 2 runs (133 atoms): 45 to 126 s each on 8 vCPUs (AMD EPYC).", "r²SCAN+rVV10 points that relax a cluster, with the search for lower states (first steps chosen on PET-OMat-S v1.0.0, corrected to them), in the DFT code (133 atoms): 531 s on 16 vCPUs (AMD EPYC).", "r²SCAN+rVV10 points that relax a cluster, with the search for lower states, in the DFT code (133 atoms): 1,073 s on 16 vCPUs (Intel Xeon).", "r²SCAN+rVV10 points that relax a cluster, with the search for lower states (first steps chosen on PET-MAD-S v1.6.0, corrected to them), in the DFT code, 2 runs (133 atoms): 569 to 844 s each on 16 vCPUs (AMD EPYC, Intel Xeon).", "PBEsol points that relax a cluster, with the search for lower states, in the DFT code (133 atoms): 477 s on 16 vCPUs (Intel Xeon).", "rev-vdW-DF2 points that relax a cluster, with the search for lower states, in the DFT code (133 atoms): 784 s on 16 vCPUs (Intel Xeon).", "r²SCAN+rVV10 single points of a cluster lifted off its slab, with the search for lower states, in the DFT code, 2 runs (5 atoms): 92 to 129 s each on 8 vCPUs (AMD EPYC).", "PBEsol points that relax a cluster, with the search for lower states (first steps chosen on PET-MAD-S v1.6.0, corrected to them), in the DFT code (133 atoms): 231 s on 16 vCPUs (AMD EPYC).", "rev-vdW-DF2 points that relax a cluster, with the search for lower states (first steps chosen on PET-MAD-S v1.6.0, corrected to them), in the DFT code (133 atoms): 265 s on 16 vCPUs (AMD EPYC)."]}